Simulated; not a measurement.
{"formula": "Cm5O4(SeO3)2Br3", "space_group": "C2/m", "property": "altermagnetism and spin splitting", "method": {"name": "r²SCAN", "program": "dft", "known_error": "Its classing of a given order agreed with a second analysis for all 137 antiferromagnets in our tests, so it is as sure as the calculated order and structure."}, "notes": ["These values belong to the calculated collinear order, which may well not be the real one, and another order would have others.", "The values leave out spin–orbit coupling.", "The remaining notes are on the crystal's structure and ground state.", "Nearly all the compounds of Cm from which the hull is built are copies of like elements' compounds, so a missing competing phase is likelier than usual.", "The gap in r²SCAN is typically 20 to 30% too narrow, by our tests.", "With spin–orbit coupling a gap in r²SCAN is usually too narrow, so it needn't be nearer the real one than the gap without.", "r²SCAN can choose the wrong magnetic order, or give one to a crystal that really has none."], "caution": "The crystal's structure or ground state is in some doubt; see the notes after the results.", "values": {"is_altermagnet": false, "largest_spin_moment_within_a_sphere_μB": 6.46}, "structure": {"cell": {"a": 12.686, "b": 5.569, "c": 10.213, "beta": 92.23}, "sites": [["Cm", "2a", 0, 0, 0], ["Cm", "4i", 0.2931, 0, 0.1044], ["Cm", "4i", 0.3892, 0, 0.7649], ["Se", "4i", 0.0809, 0, 0.6954], ["Br", "2d", 0, 0.5, 0.5], ["Br", "4i", 0.181, 0, 0.3649], ["O", "4i", 0.2088, 0, 0.7412], ["O", "8j", 0.0442, 0.2341, 0.7975], ["O", "8j", 0.1476, 0.2543, 0.059]], "relaxed_in": "r²SCAN", "starting_structure": "a guess, made by putting other elements into another crystal's structure, with its cell estimated from like compounds, by learned potentials and a fit to DFT's volumes"}, "ground_state": {"method": "r²SCAN", "program": "dft", "energy_above_hull_meV_per_atom": 0, "magnetic_order": "antiferromagnetic", "kind_of_order_is_decided_in_this_method": false}, "notes_on_the_results": {"notes": ["In the calculated order, spins are opposed in all of the Cm2–Cm2 pairs at 3.65 Å and in none of the Cm2–Cm3 pairs at 3.72 Å. An element's sites are numbered as they come in the structure. The real crystal's pattern can be another.", "It isn't an altermagnet, since a translation takes one spin's atoms to the other's, which makes the two spins' bands the same at every k-point. None of the orders that were searched is one.", "The remaining notes are on the crystal's structure and ground state.", "The magnetic order is undecided, since the lowest states are too close to rank with confidence.", "The gap depends on the order: in r²SCAN and on the same k-points, another state, with a net moment of 7.0 μB per formula unit, has a gap that is 0.16 eV narrower.", "The ground state's band edges weren't searched for again with spin–orbit coupling, so its gap with that may be too wide."]}}